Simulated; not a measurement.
{"formula": "Fr2NbBr4Cl2", "space_group": "I4/mmm", "property": "magnetic ground state among collinear orders", "method": {"name": "r²SCAN+rVV10", "program": "dft", "known_error": "On insulators without a U in our tests, it told rightly whether a magnet has a net moment or is an antiferromagnet in 124 of 135, missed measured ordered moments by 0.4 μB on average, and gave an order to 9 of 22 that really have none."}, "notes": ["The moments are spins alone, and a site's is that within a sphere whose radius is about 0.4 of its atom's shortest bond. That holds only a third to three quarters of a 4d or 5d ion's spin.", "The values with spin–orbit coupling rest on a further run, with no atom moved and the spins started along c. All the others leave it out.", "Nearly all the compounds of Fr from which the hull is built are copies of like elements' compounds, so a missing competing phase is likelier than usual.", "Without a U, the gap in r²SCAN+rVV10 of a compound with moments on an open d shell can be several times too narrow."], "caution": "Some of these results are doubtful; see the notes after them.", "structure": {"cell": {"a": 7.677, "c": 10.427}, "sites": [["Fr", "4d", 0, 0.5, 0.25], ["Nb", "2a", 0, 0, 0], ["Br", "8h", 0.2403, 0.2403, 0], ["Cl", "4e", 0, 0, 0.229]], "relaxed_in": "r²SCAN+rVV10", "starting_structure": "a guess, made by putting other elements into another crystal's structure, with its cell estimated from like compounds, by learned potentials and a fit to DFT's volumes"}, "values": {"magnetic_order": "antiferromagnetic", "kind_of_order_is_decided_in_this_method": true, "net_moment_μB_per_formula_unit": 0.0, "site_moments_μB": {"Nb": [0.62, -0.62]}, "with_spin_orbit": {"sizes_of_spin_moments_μB": {"Nb": 0.62}}, "without_it_on_the_same_k_points": {"sizes_of_spin_moments_μB": {"Nb": 0.62}}, "list_of_orders": [{"order": "the ground state's order (spins opposed in half of the Nb–Nb pairs at 7.53 Å)", "energy_meV_per_magnetic_atom": -4.0}, {"order": "parallel spins", "energy_meV_per_magnetic_atom": 0}, {"order": "spins opposed in all of the Nb–Nb pairs at 7.53 Å", "energy_meV_per_magnetic_atom": 0.1}, {"order": "no moments", "energy_meV_per_magnetic_atom": 385}]}, "ground_state": {"method": "r²SCAN+rVV10", "program": "dft", "energy_above_hull_meV_per_atom": 0}, "notes_on_the_results": {"notes": ["By their coarse meshes of k-points, the list's energies can be several meV off.", "Spins are opposed in half of the Nb–Nb pairs at 7.53 Å and in all at 7.68 Å. The spins form alternating (110) layers, 5.4 Å apart. With its spins parallel, the net moment is 1.00 μB per formula unit, which counts the spin outside the spheres too.", "This is the lowest state found from four collinear starts. The list's distances and energies, per Nb, are from rougher runs with fewer k-points, on the structure relaxed from parallel spins. With the full k-points, and relaxed only where that promised a gain, this state lies 4.0 meV per Nb below parallel spins. Relaxing this order promised next to no gain, so its structure is the one to which the parallel start relaxed. In the list, the state at +385 is a metal."]}}